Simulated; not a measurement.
{"series": "Pairs of Sr on a site of La with a defect on a site of Al in rhombohedral LaAlO3, at the charge 0", "what_changes": "the partner", "about": "These values are gathered from the members' own records, and the series may have further members that aren't given here. A pair of members is compared in the methods that have both. The methods disagree on it if two put it in opposite orders, each by more than any stated margin, and it's otherwise too close to tell if one is within that margin. Signs are counted likewise. A percentage is null where the mean size is within the margin. Agreement between methods doesn't show that they're right.", "quantities": [{"quantity": "the relaxation volume, in Å³", "methods_and_checks": ["Plane-wave PAW DFT, from supercells' stresses, with each method on its own lattice. Against measurements, and as a share of their mean size, HSE06 missed the volumes of 12 dopants in Si, Ge, GaAs and diamond by 20% on average, the pressure shifts of 16 levels in Si, Ge, GaAs and InP by 19%, and the traceless dipoles of 6 defects in Si and diamond by 26%, with every clear sign right. Most of those levels' shifts are largely the band's own. No other host was checked, and so no oxide or nitride."], "members": [{"member": "Hf on a site of Al", "HSE06": 15.7, "DD-r²SCAN": 15.4, "r²SCAN": 15.2, "HSEsol": 15.5}, {"member": "Mg on a site of Al", "HSE06": 12.4, "DD-r²SCAN": 11.7, "r²SCAN": 11.8}], "agreement": {"margin": 0.7, "all methods": {"on_each_member's_sign": {"agree": 2, "disagree": 0}, "on_each_pair's_order": {"agree": 1, "disagree": 0}}, "DD-r²SCAN against HSE06": {"on_each_member's_sign": {"agree": 2, "disagree": 0}, "on_each_pair's_order": {"agree": 1, "disagree": 0}, "mean_difference": -0.5, "mean_absolute_difference_as_percent_of_the_mean_size": 3.6, "mean_absolute_difference_in_changes_between_members_as_percent_of_their_mean_size": 12.1}, "r²SCAN against HSE06": {"on_each_member's_sign": {"agree": 2, "disagree": 0}, "on_each_pair's_order": {"agree": 1, "disagree": 0}, "mean_difference": -0.55, "mean_absolute_difference_as_percent_of_the_mean_size": 3.9, "mean_absolute_difference_in_changes_between_members_as_percent_of_their_mean_size": 3.0}}}]}